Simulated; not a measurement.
{"formula": "RaAl(BO3)F2", "space_group": "P-62c", "property": "orbital make-up of the electronic states", "method": {"name": "r²SCAN, with Löwdin's projections of the states", "program": "our DFT code", "known_error": "In our tests on 61 crystals, our DFT code and VASP agreed within 0.05 eV on a centre and 1 point on a share nine times in ten, but another choice of orbitals often changes a share by 10 to 60% of itself, and typically moves a centre by 0.1 eV, or by 0.3 for an early metal's d and 0.7 for a metal's p."}, "notes": ["Our DFT code projects the states on free atoms' orbitals, made orthogonal by Löwdin's method, and our own script averages over energy, so counts and shares are approximate.", "A shell's centre is the mean energy of the middle 80% of its filled states, over all its element's atoms, and its marks are the means around their 10% and 90% points. Its count includes its share of the bonds, so a formally empty shell has one too.", "What a shell has below the lowest energy that is counted, as in the 2s bands of N, O and F, is left out, so its count can be short.", "Energies are from the valence-band top, and states are counted down to −12 eV. A shell may have gaps between its marks, so its centre is a mean and needn't be a level. Weight in a distant band can pull a mark far out, and the centre too.", "The shares of the highest filled and the lowest empty state are means over any states that are degenerate with them. Those within 0.3 eV can differ, since a flatter band nearby can outweigh that state.", "The empty d shell of Ra is projected on for the shares, and not for the counts.", "The d shell of Ra is wide enough to take in part of the neighbours' states, so its weight in the filled states can be too high.", "The values leave out spin–orbit coupling.", "The remaining notes are on the crystal's structure and ground state.", "Nearly all the compounds of Ra from which the hull is built are copies of like elements' compounds, so a missing competing phase is likelier than usual.", "The gap in r²SCAN is typically 20 to 30% too narrow, by our tests."], "caution": "Some of these results are doubtful; see the notes after them.", "values": {"filled_shells": {"Al 3p": {"electrons_per_atom": 0.6, "centre_eV": -4.09, "lower_mark_eV": -7.1, "upper_mark_eV": -1.3}, "B 2p": {"electrons_per_atom": 1.1, "centre_eV": -3.72, "lower_mark_eV": -5.5, "upper_mark_eV": -1.9}, "O 2p": {"electrons_per_atom": 5.1, "centre_eV": -2.1, "lower_mark_eV": -5.6, "upper_mark_eV": -0.2}, "F 2p": {"electrons_per_atom": 5.7, "centre_eV": -2.74, "lower_mark_eV": -4.3, "upper_mark_eV": -1.4}}, "shares_within_0.3_eV_of_the_valence_band_top_percent": {"O 2p": 87, "F 2p": 8, "Ra 6d": 1, "Al 3p": 1, "the rest": 3}, "shares_within_0.3_eV_of_the_conduction_band_bottom_percent": {"O 2p": 1, "Ra 6d": 1, "Al 3p": 1, "the rest": 97}, "shares_of_the_highest_filled_state_percent": {"O 2p": 91, "F 2p": 4, "Al 3p": 1, "Ra 6d": 1, "the rest": 3}, "shares_of_the_lowest_empty_state_percent": {"Ra 6d": 1, "the rest": 99}}, "structure": {"cell": {"a": 4.945, "c": 9.661}, "sites": [["Ra", "2a", 0, 0, 0], ["Al", "2c", "1/3", "2/3", 0.25], ["B", "2d", "2/3", "1/3", 0.25], ["O", "6h", 0.3908, 0.054, 0.25], ["F", "4f", "1/3", "2/3", 0.059]], "relaxed_in": "r²SCAN", "starting_structure": "a guess, made by putting other elements into another crystal's structure, with its cell estimated from like compounds, by learned potentials and a fit to DFT's volumes"}, "ground_state": {"method": "r²SCAN", "program": "our DFT code", "energy_above_hull_meV_per_atom": 0, "magnetic_order": "none"}, "notes_on_the_results": {"notes": ["The rest of the states lies in shells that aren't named, such as most elements' outer s, or in no orbital, as between the atoms. At the conduction-band bottom it is so large that the named shells are a poor description. Most metals' empty p shells aren't projected on, so their neighbours' counts and shares take in part of that weight."]}, "run_times": {"this_property": ["Our DFT code, r²SCAN single point with density of states, 2 runs (16 atoms, 108 k-points, 1,014-point k-mesh for the density of states): 27 to 31 s each on 16 vCPUs (Intel Xeon).", "Of these, the runs added for the analysis of the shells (methods run: r²SCAN) used 7.2 vCPU-minutes.", "Of these, the runs added for the analysis of the band edges (methods run: r²SCAN) used 8.3 vCPU-minutes.", "A calculation may also rest on runs that weren't added for it."]}}